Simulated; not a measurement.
{"series": "Adsorption of SiH4 on rutile SnO₂(110), beyond DFT", "what_changes": "how the surface is ended", "about": "These values are gathered from the members' own records, and the series may have further members that aren't given here. A pair of members is compared in the methods that have both. The methods disagree on it if two put it in opposite orders, each by more than any stated margin, and it's otherwise too close to tell if one is within that margin. Signs are counted likewise. A percentage is null where the mean size is within the margin. Agreement between methods doesn't show that they're right.", "quantities": [{"quantity": "adsorption energy, in eV", "methods_and_checks": ["Plane-wave PAW DFT, with one adsorbate in a periodic slab's cell. A learned potential proposed the poses, r²SCAN+rVV10 relaxed the best, and the other functionals took its lowest structure, which they relaxed again on metals and left as it was elsewhere, so another form may be lower in them. Each value is for the lowest structure found in which the adsorbate stays whole, counted from the clean slab and the free adsorbate, and is negative for binding. A member that reacted in every start, or in effect in its lowest structure, is missing. Reactions weren't searched for and no barrier was calculated, so a member with no remark on a lower product may be only metastable too. Members can also differ in their cell, as each one's coverage shows, and unlike surfaces in their slab's thickness and in how fully they're ended. The methods beyond DFT are single points on r²SCAN+rVV10's structures. The RPA takes the whole slab and PBEsol's orbitals, and rSE adds renormalised single excitations. A CCSD(T)-corrected value is RPA+rSE's on the slab, or failing that r²SCAN+rVV10's, plus CCSD(T)'s difference from it on a capped cluster."], "members": [{"member": "bare rutile SnO₂(110)", "note": "0.8 per nm²; H partly bonded to the surface's Sn at 2.08 Å; the search also met a lower product of a reaction, at -2.98 eV in r²SCAN+rVV10; that product may have a partly filled band, so its energy may depend more than usual on the coverage; in r²SCAN+rVV10 its class is unchecked against measurements; its own record has a doubt; in RPA+rSE its class is unchecked against measurements", "RPA+rSE": -0.49, "RPA": -0.46, "r²SCAN+rVV10": -0.63, "rev-vdW-DF2": -0.51, "RPBE-D3": -0.42, "HSE06-D3": -0.68, "ωB97M-V": -0.65}, {"member": "fluorinated rutile SnO₂(110), with 4.7 terminal F and 4.7 bridging F per nm²", "note": "0.8 per nm²; no bond to the surface; the search also met a lower product of a reaction, at -1.65 eV in r²SCAN+rVV10; that product may have a partly filled band, so its energy may depend more than usual on the coverage; in r²SCAN+rVV10 its class is unchecked against measurements; its own record has a doubt; in RPA+rSE its class is unchecked against measurements; a value beyond DFT has a doubt", "RPA+rSE": -0.22, "RPA": -0.09, "r²SCAN+rVV10": -0.22, "rev-vdW-DF2": -0.19, "RPBE-D3": -0.18, "HSE06-D3": -0.26, "ωB97M-V": -0.23}, {"member": "hydroxylated rutile SnO₂(110), with 4.7 terminal OH and 4.7 bridging OH per nm²", "note": "0.8 per nm²; no bond to the surface; in r²SCAN+rVV10 its class is unchecked against measurements; in RPA+rSE its class is unchecked against measurements", "RPA+rSE": -0.24, "RPA": -0.15, "r²SCAN+rVV10": -0.25, "rev-vdW-DF2": -0.21, "RPBE-D3": -0.22, "HSE06-D3": -0.31, "ωB97M-V": -0.27}], "agreement": {"margin": 0.05, "all methods": {"on_each_member's_sign": {"agree": 3, "disagree": 0}, "on_each_pair's_order": {"agree": 2, "disagree": 0, "too_close_to_tell": 1}}, "RPA against RPA+rSE": {"on_each_member's_sign": {"agree": 3, "disagree": 0}, "on_each_pair's_order": {"agree": 2, "disagree": 0, "too_close_to_tell": 1}, "mean_difference": 0.0833, "mean_absolute_difference_as_percent_of_the_mean_size": 26.3, "mean_absolute_difference_in_changes_between_members_as_percent_of_their_mean_size": 37.0}, "r²SCAN+rVV10 against RPA+rSE": {"on_each_member's_sign": {"agree": 3, "disagree": 0}, "on_each_pair's_order": {"agree": 2, "disagree": 0, "too_close_to_tell": 1}, "mean_difference": -0.05, "mean_absolute_difference_as_percent_of_the_mean_size": 15.8, "mean_absolute_difference_in_changes_between_members_as_percent_of_their_mean_size": 51.9}, "rev-vdW-DF2 against RPA+rSE": {"on_each_member's_sign": {"agree": 3, "disagree": 0}, "on_each_pair's_order": {"agree": 2, "disagree": 0, "too_close_to_tell": 1}, "mean_difference": 0.0133, "mean_absolute_difference_as_percent_of_the_mean_size": 8.4, "mean_absolute_difference_in_changes_between_members_as_percent_of_their_mean_size": 18.5}, "RPBE-D3 against RPA+rSE": {"on_each_member's_sign": {"agree": 3, "disagree": 0}, "on_each_pair's_order": {"agree": 2, "disagree": 0, "too_close_to_tell": 1}, "mean_difference": 0.0433, "mean_absolute_difference_as_percent_of_the_mean_size": 13.7, "mean_absolute_difference_in_changes_between_members_as_percent_of_their_mean_size": 18.5}, "HSE06-D3 against RPA+rSE": {"on_each_member's_sign": {"agree": 3, "disagree": 0}, "on_each_pair's_order": {"agree": 2, "disagree": 0, "too_close_to_tell": 1}, "mean_difference": -0.1, "mean_absolute_difference_as_percent_of_the_mean_size": 31.6, "mean_absolute_difference_in_changes_between_members_as_percent_of_their_mean_size": 55.6}, "ωB97M-V against RPA+rSE": {"on_each_member's_sign": {"agree": 3, "disagree": 0}, "on_each_pair's_order": {"agree": 2, "disagree": 0, "too_close_to_tell": 1}, "mean_difference": -0.0667, "mean_absolute_difference_as_percent_of_the_mean_size": 21.1, "mean_absolute_difference_in_changes_between_members_as_percent_of_their_mean_size": 55.6}}}]}